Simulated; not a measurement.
{"material": "C2/m Al₂O₃(100) on P312 SrGeTeO₆(11-20)", "family": "junctions of semiconductors and insulators", "design": {"substrate": "SrGeTeO6", "film": "Al2O3 C2/m", "fit": 1}, "method": "One abrupt interface between two stoichiometric slabs in vacuum, at 0 K, with the film strained to the substrate. Indices are on the axes of each space group's standard setting. Each crystal was relaxed beforehand in r²SCAN+rVV10 in VASP. The learned potential PET-MAD ranked its faces and endings, and with D3 chose the arrangement, and but for magnetic metals and some other magnets set the film's thinning and inner displacements and each slab's far face, which DFT holds as they are. r²SCAN+rVV10 in our DFT code (PAW, 480 eV, dipole correction) relaxed up to 6 Å on each side of the interface, and the same atoms of each slab alone, for up to three pairs of endings. The values are those of the pair with the highest work of separation less the cost of its two cuts, which is the potential's less what the bare slabs gain in DFT. Band edges are those of the unstrained bulk crystals in HSE06, plus any spin–orbit shift from r²SCAN in VASP, lined up by the atoms' potentials in each slab's middle, and followed to the interface along any field there.", "check_against_measurements": {"summary": "The valence offsets were compared with published measurements on 103 pairs, whatever face was measured, and the conduction offsets on 40, many of them derived from measured gaps. They were 0.91 and 0.93 eV off (root mean square). Half of the valence offsets were within 0.38 eV, but 19 missed by over 1 eV, and the worst by 3.9 eV. Sorted afterwards, those with a face that is said to be made neutral by a partly filled plane, or with a warning of a field, did no better than predicting no change, and those with a gap of over 6 eV were about 1.2 eV off. The work and the dipole are unchecked. About a fifth of the library was added after this comparison: most of its magnets, ordered alloys and semimetals, every crystal of over 24 atoms, and those with Pr, Nd or a noble gas.", "properties": {"valence offset": {"bar": "missed, with a mean error in a change of 0.92 eV, against a bar of 0.35 and 1.76 for predicting no change", "least_change_taken_as_resolved": "0.95 eV"}, "conduction offset": {"bar": "missed, with a mean error in a change of 0.70 eV, against a bar of 0.35 and 1.42 for predicting no change", "least_change_taken_as_resolved": "0.95 eV"}}}, "known_limit": "Our DFT code often warns that a k-mesh, which is shifted off Γ, lacks the crystal's symmetry. For 107 bulk crystals with that warning, the HSE06 gaps were within 0.1 eV of VASP's. Its effect on the slabs is untested.", "warnings": ["Nothing tests how far the two crystals would react in time, or whether this interface could be grown. Other faces, endings or oxygen contents can give very different values."], "substrate": {"formula": "SrGeTeO6", "space_group": "P312", "lattice_lengths_A": [5.067, 5.067, 5.397], "face": "(11-20)", "cells_in_the_ending": 1, "outer_planes_before_relaxing": "O₂, O at 0.4 Å, SrGeTe at 1.0 Å, O at 1.6 Å", "on_the_relaxed_bare_face": "each element's outermost atom lies at a depth of 0.0 Å for O, 1.0 Å for Sr, 1.1 Å for Ge and 1.2 Å for Te", "hse06_gap_eV": 5.25, "r2scan_rvv10_gap_without_spin_orbit_coupling_eV": 4.07, "spin_orbit_coupling_included": true, "bare_ionisation_energy_eV": 8.9, "bare_electron_affinity_eV": 3.65}, "film": {"formula": "Al2O3", "space_group": "C2/m", "lattice_lengths_A": [11.754, 2.903, 5.61], "face": "(100)", "cells_in_the_ending": 1, "outer_planes_before_relaxing": "AlO₂, Al at 0.9 Å, O₂ at 2.0 Å", "on_the_relaxed_bare_face": "each element's outermost atom lies at a depth of 0.0 Å for O and 0.2 Å for Al", "note": "The lattice lengths are the unstrained crystal's, and the bare levels the strained film's.", "hse06_gap_eV": 6.64, "r2scan_rvv10_gap_without_spin_orbit_coupling_eV": 5.57, "spin_orbit_coupling_included": false, "bare_ionisation_energy_eV": 7.94, "bare_electron_affinity_eV": 1.31}, "fit": "3 cells of Al₂O₃(100) on 1 of SrGeTeO₆(11-20), with [001] along [0001], in 47.4 Å² and 192 atoms; the film is strained by +0.8% and −3.8% in the plane and +1.9% along its normal", "values": {"valence_offset_eV": 0.99, "conduction_offset_eV": 2.39, "work_of_separation_J_per_m2": 1.5, "shortest_distance_across_A": 1.82, "interface_dipole_eV": 0.04, "alignment": "staggered (type II), with the lower conduction edge in SrGeTeO₆ and the higher valence edge in Al₂O₃"}, "standard_errors": {}, "definitions": {"valence_offset_eV": "The film's valence edge less the substrate's.", "conduction_offset_eV": "The film's conduction edge less the substrate's.", "work_of_separation_J_per_m2": "The energy to part the interface into two relaxed slabs, with the film still strained.", "shortest_distance_across_A": "The shortest distance between an atom of the substrate and one of the film.", "interface_dipole_eV": "How far joining raises the film's levels against the substrate's, from where a common vacuum level puts them."}, "search": ["the learned potential PET-MAD, with D3's dispersion, relaxed 32 placings, and has a work of separation of 1.50 J/m² for this one", "SrGeTeO₆ ends, before relaxing and in one cell of its face, in O₂, O at 0.4 Å, SrGeTe at 1.0 Å, O at 1.6 Å", "Al₂O₃ ends, before relaxing and in one cell of its face, in AlO₂, Al at 0.9 Å, O₂ at 2.0 Å"], "other_endings": [], "bonding": "shortest distance across 1.82 Å (Al–O, the film's atom first); contacts within 1.17 times their covalent radii and 0.7 Å of both atoms' shortest: Al–O 6.3 per nm² at 1.82–1.96 Å, O–Te 2.1 per nm² at 2.08 Å, O–Sr 2.1 per nm² at 2.63 Å", "structure": {"cell_A": [[5.397, 0.0, 0.0], [0.0, 8.777, 0.0], [0.0, 0.0, 56.0]], "symbols": "O O O Sr Ge Te O O O O O O Sr Ge Te O O O O O O Sr Ge Te O O O O O O Sr Ge Te O O O O O O Sr Ge Te O O O O O O Sr Ge Te O O O O O O Sr Ge Te O O O O O O Sr Ge Te O O O O O Al Al O O Al Al O O O O Al Al O O Al Al O O O O Al Al O O Al Al O O O O Al Al O O Al Al O O O O Al Al O O Al Al O O O O Al Al O O Al Al O O O O Al Al O O Al Al O O O O Al Al O O Al Al O O O O Al Al O O Al Al O O O O Al Al O O Al Al O O O O Al Al O O Al Al O O O O Al Al O O Al Al O O", "substrate_atoms": 72, "positions_from_the_learned_potential_A": [[3.79, 6.07, 6.7], [3.79, 2.66, 6.78], [4.37, 8.75, 7.54], [5.31, 4.23, 7.76], [3.19, 1.46, 7.8], [3.14, 7.31, 7.85], [1.93, 0.05, 7.83], [1.68, 2.54, 8.68], [1.73, 6.22, 8.67], [3.88, 1.66, 9.5], [3.92, 7.04, 9.56], [3.72, 4.4, 9.67], [0.23, 0.0, 10.02], [2.66, 5.84, 10.33], [2.65, 2.91, 10.31], [1.51, 4.41, 10.81], [1.62, 7.11, 11.24], [1.59, 1.64, 11.3], [3.7, 5.95, 11.92], [3.69, 2.79, 11.94], [3.77, 0.01, 12.25], [0.0, 4.39, 12.86], [2.7, 1.46, 12.86], [2.7, 7.31, 12.86], [1.62, 0.01, 13.46], [1.62, 2.71, 13.81], [1.62, 6.05, 13.83], [3.77, 1.66, 14.41], [3.77, 7.1, 14.44], [3.77, 4.4, 14.79], [0.0, 0.0, 15.39], [2.7, 5.85, 15.39], [2.7, 2.93, 15.39], [1.62, 4.4, 16.0], [1.62, 7.1, 16.34], [1.62, 1.66, 16.37], [3.77, 6.05, 16.95], [3.77, 2.71, 16.97], [3.77, 0.01, 17.32], [0.0, 4.39, 17.92], [2.7, 1.46, 17.92], [2.7, 7.31, 17.92], [1.62, 0.01, 18.53], [1.62, 2.71, 18.88], [1.62, 6.05, 18.9], [3.77, 1.66, 19.48], [3.77, 7.1, 19.5], [3.77, 4.4, 19.85], [0.0, 0.0, 20.46], [2.7, 5.85, 20.46], [2.7, 2.93, 20.46], [1.62, 4.4, 21.06], [1.68, 7.16, 21.37], [1.67, 1.61, 21.44], [3.8, 6.05, 22.01], [3.8, 2.69, 22.06], [3.88, 0.03, 22.55], [5.28, 4.36, 23.14], [2.72, 1.49, 23.02], [2.71, 7.3, 22.99], [1.65, 0.03, 23.59], [1.67, 2.8, 23.86], [1.58, 5.97, 23.82], [3.78, 1.79, 24.67], [3.7, 6.96, 24.63], [3.62, 4.46, 25.26], [5.26, 8.69, 25.3], [2.39, 5.87, 25.51], [2.5, 2.9, 25.6], [1.3, 4.37, 26.08], [1.47, 7.17, 26.18], [1.44, 1.5, 26.19], [1.62, 4.35, 49.3], [4.01, 4.35, 49.28], [2.81, 2.88, 49.06], [0.12, 4.34, 48.39], [0.14, 2.88, 47.38], [2.79, 2.89, 47.23], [2.82, 4.35, 46.28], [0.04, 2.89, 45.48], [4.31, 4.35, 45.42], [1.37, 4.35, 45.28], [0.22, 2.88, 43.53], [2.69, 5.81, 43.37], [1.55, 4.35, 43.36], [4.18, 2.89, 42.5], [4.22, 4.35, 41.52], [1.41, 4.34, 41.49], [1.45, 2.88, 40.52], [4.08, 4.35, 39.65], [2.94, 2.88, 39.64], [0.01, 5.82, 39.48], [4.25, 4.35, 37.72], [1.32, 4.35, 37.56], [0.18, 2.89, 37.56], [2.81, 4.36, 36.69], [2.85, 2.89, 35.71], [0.04, 2.88, 35.68], [0.08, 4.34, 34.71], [2.71, 2.88, 33.84], [1.57, 4.35, 33.83], [4.04, 4.35, 33.67], [2.9, 2.88, 31.92], [5.36, 5.8, 31.78], [4.22, 4.35, 31.75], [1.46, 2.89, 30.88], [1.53, 4.35, 29.91], [4.1, 4.33, 29.87], [4.11, 5.81, 28.91], [1.34, 4.44, 28.04], [0.2, 5.84, 28.06], [2.71, 5.76, 27.85], [1.62, 7.27, 49.3], [4.01, 7.27, 49.28], [2.81, 5.81, 49.06], [0.12, 7.27, 48.39], [0.14, 5.81, 47.38], [2.79, 5.81, 47.23], [2.82, 7.27, 46.28], [0.04, 5.81, 45.48], [4.31, 7.27, 45.42], [1.37, 7.28, 45.28], [0.22, 5.81, 43.53], [2.69, 8.74, 43.37], [1.55, 7.28, 43.36], [4.18, 5.82, 42.5], [4.22, 7.28, 41.52], [1.41, 7.27, 41.49], [1.45, 5.8, 40.52], [4.08, 7.27, 39.65], [2.94, 5.81, 39.64], [0.01, 8.74, 39.48], [4.25, 7.27, 37.72], [1.32, 7.28, 37.56], [0.18, 5.81, 37.56], [2.81, 7.28, 36.69], [2.85, 5.82, 35.71], [0.04, 5.8, 35.68], [0.08, 7.27, 34.71], [2.71, 5.81, 33.84], [1.57, 7.27, 33.83], [4.04, 7.28, 33.67], [2.89, 5.81, 31.92], [5.37, 8.75, 31.76], [4.23, 7.27, 31.75], [1.45, 5.82, 30.88], [1.47, 7.28, 29.91], [4.09, 7.27, 29.9], [4.11, 8.73, 28.93], [1.43, 7.28, 27.99], [0.15, 8.74, 27.92], [2.65, 8.74, 28.0], [1.62, 1.42, 49.3], [4.01, 1.42, 49.28], [2.81, 8.73, 49.06], [0.12, 1.42, 48.39], [0.14, 8.73, 47.38], [2.79, 8.74, 47.23], [2.82, 1.42, 46.28], [0.04, 8.74, 45.48], [4.31, 1.42, 45.42], [1.37, 1.42, 45.28], [0.22, 8.73, 43.53], [2.69, 2.89, 43.37], [1.55, 1.42, 43.36], [4.18, 8.74, 42.5], [4.22, 1.43, 41.52], [1.41, 1.42, 41.49], [1.45, 8.73, 40.52], [4.08, 1.42, 39.65], [2.94, 8.73, 39.64], [0.01, 2.89, 39.48], [4.25, 1.42, 37.72], [1.32, 1.42, 37.56], [0.18, 8.74, 37.56], [2.81, 1.43, 36.69], [2.85, 8.74, 35.71], [0.04, 8.73, 35.68], [0.08, 1.42, 34.71], [2.71, 8.73, 33.84], [1.57, 1.42, 33.83], [4.04, 1.43, 33.67], [2.9, 8.74, 31.92], [5.37, 2.89, 31.77], [4.23, 1.43, 31.75], [1.47, 8.74, 30.88], [1.5, 1.43, 29.91], [4.11, 1.45, 29.86], [4.22, 2.9, 28.87], [1.4, 1.34, 28.03], [0.35, 2.89, 28.08], [2.89, 2.93, 27.65]], "relaxed_positions_A": [[3.79, 6.07, 6.7], [3.79, 2.66, 6.78], [4.37, 8.75, 7.54], [5.31, 4.23, 7.76], [3.19, 1.46, 7.8], [3.14, 7.31, 7.85], [1.93, 0.05, 7.83], [1.68, 2.54, 8.68], [1.73, 6.22, 8.67], [3.88, 1.66, 9.5], [3.92, 7.04, 9.56], [3.72, 4.4, 9.67], [0.23, 0.0, 10.02], [2.66, 5.84, 10.33], [2.65, 2.91, 10.31], [1.51, 4.41, 10.81], [1.62, 7.11, 11.24], [1.59, 1.64, 11.3], [3.7, 5.95, 11.92], [3.69, 2.79, 11.94], [3.77, 0.01, 12.25], [0.0, 4.39, 12.86], [2.7, 1.46, 12.86], [2.7, 7.31, 12.86], [1.62, 0.01, 13.46], [1.62, 2.71, 13.81], [1.62, 6.05, 13.83], [3.77, 1.66, 14.41], [3.77, 7.1, 14.44], [3.77, 4.4, 14.79], [0.0, 0.0, 15.39], [2.7, 5.85, 15.39], [2.7, 2.93, 15.39], [1.62, 4.4, 16.0], [1.62, 7.1, 16.34], [1.62, 1.66, 16.37], [3.77, 6.05, 16.95], [3.77, 2.71, 16.97], [3.77, 0.01, 17.32], [0.0, 4.39, 17.92], [2.7, 1.46, 17.92], [2.7, 7.31, 17.92], [1.62, 0.01, 18.53], [1.62, 2.71, 18.88], [1.62, 6.05, 18.9], [3.77, 1.66, 19.48], [3.77, 7.1, 19.5], [3.77, 4.4, 19.85], [0.0, 0.0, 20.46], [2.7, 5.85, 20.46], [2.7, 2.93, 20.46], [1.62, 4.4, 21.06], [1.68, 7.16, 21.37], [1.67, 1.62, 21.43], [3.8, 6.06, 22.0], [3.8, 2.69, 22.04], [3.87, 0.02, 22.54], [5.27, 4.36, 23.14], [2.72, 1.49, 23.01], [2.71, 7.3, 22.98], [1.64, 0.03, 23.57], [1.66, 2.8, 23.85], [1.58, 5.98, 23.81], [3.77, 1.8, 24.67], [3.71, 6.94, 24.6], [3.61, 4.45, 25.24], [5.26, 8.69, 25.29], [2.39, 5.86, 25.5], [2.5, 2.91, 25.58], [1.3, 4.37, 26.06], [1.48, 7.18, 26.16], [1.44, 1.51, 26.16], [1.62, 4.35, 49.3], [4.0, 4.35, 49.28], [2.81, 2.89, 49.05], [0.12, 4.35, 48.38], [0.14, 2.88, 47.37], [2.79, 2.89, 47.23], [2.82, 4.35, 46.27], [0.04, 2.89, 45.47], [4.31, 4.35, 45.41], [1.37, 4.35, 45.28], [0.22, 2.89, 43.53], [2.69, 5.82, 43.37], [1.55, 4.35, 43.36], [4.18, 2.9, 42.49], [4.22, 4.36, 41.52], [1.41, 4.34, 41.48], [1.45, 2.88, 40.51], [4.08, 4.35, 39.64], [2.94, 2.89, 39.64], [0.01, 5.82, 39.48], [4.25, 4.35, 37.72], [1.32, 4.35, 37.56], [0.18, 2.89, 37.55], [2.81, 4.36, 36.68], [2.85, 2.89, 35.71], [0.04, 2.88, 35.68], [0.08, 4.34, 34.7], [2.71, 2.89, 33.84], [1.57, 4.35, 33.83], [4.04, 4.36, 33.67], [2.9, 2.89, 31.91], [5.36, 5.81, 31.75], [4.22, 4.35, 31.74], [1.46, 2.89, 30.86], [1.53, 4.36, 29.89], [4.1, 4.33, 29.85], [4.11, 5.81, 28.9], [1.34, 4.44, 28.03], [0.2, 5.84, 28.04], [2.71, 5.76, 27.84], [1.62, 7.27, 49.3], [4.0, 7.27, 49.28], [2.81, 5.81, 49.05], [0.12, 7.27, 48.38], [0.14, 5.81, 47.37], [2.79, 5.81, 47.23], [2.82, 7.28, 46.27], [0.04, 5.81, 45.47], [4.31, 7.28, 45.41], [1.37, 7.28, 45.28], [0.22, 5.81, 43.53], [2.69, 8.74, 43.37], [1.55, 7.28, 43.36], [4.18, 5.82, 42.49], [4.22, 7.28, 41.52], [1.41, 7.27, 41.48], [1.45, 5.81, 40.51], [4.08, 7.27, 39.64], [2.94, 5.81, 39.64], [0.01, 8.75, 39.48], [4.25, 7.27, 37.72], [1.32, 7.28, 37.56], [0.18, 5.81, 37.55], [2.81, 7.28, 36.68], [2.85, 5.82, 35.71], [0.04, 5.81, 35.68], [0.08, 7.27, 34.7], [2.71, 5.81, 33.84], [1.57, 7.27, 33.83], [4.04, 7.28, 33.67], [2.89, 5.81, 31.9], [5.37, 8.75, 31.74], [4.23, 7.28, 31.74], [1.45, 5.82, 30.86], [1.47, 7.28, 29.89], [4.09, 7.27, 29.88], [4.11, 8.73, 28.91], [1.44, 7.29, 27.97], [0.15, 8.74, 27.91], [2.66, 8.74, 27.98], [1.62, 1.42, 49.3], [4.0, 1.42, 49.28], [2.81, 8.74, 49.05], [0.12, 1.42, 48.38], [0.14, 8.74, 47.37], [2.79, 8.74, 47.23], [2.82, 1.42, 46.27], [0.04, 8.74, 45.47], [4.31, 1.42, 45.41], [1.37, 1.43, 45.28], [0.22, 8.74, 43.53], [2.69, 2.89, 43.37], [1.55, 1.43, 43.36], [4.18, 8.75, 42.49], [4.22, 1.43, 41.52], [1.41, 1.42, 41.48], [1.45, 8.73, 40.51], [4.08, 1.42, 39.64], [2.94, 8.74, 39.64], [0.01, 2.89, 39.48], [4.25, 1.42, 37.72], [1.32, 1.43, 37.56], [0.18, 8.74, 37.55], [2.81, 1.43, 36.68], [2.85, 8.75, 35.71], [0.04, 8.73, 35.68], [0.08, 1.42, 34.7], [2.71, 8.74, 33.84], [1.57, 1.42, 33.83], [4.04, 1.43, 33.67], [2.9, 8.75, 31.9], [5.37, 2.9, 31.75], [4.23, 1.44, 31.74], [1.46, 8.74, 30.86], [1.5, 1.43, 29.89], [4.11, 1.45, 29.85], [4.22, 2.9, 28.86], [1.41, 1.34, 28.01], [0.35, 2.89, 28.06], [2.89, 2.92, 27.63]], "largest_force_eV_per_A": 0.019}, "run_times": ["structure search with the learned potential PET-MAD and D3 (192 atoms): 375 s on 16 vCPUs (AMD EPYC).", "r²SCAN+rVV10 potentials and edges of a bulk crystal in our DFT code, 2 runs (9 to 10 atoms): 5 s each on 16 vCPUs (AMD EPYC, Intel Xeon).", "HSE06 band edges of a bulk crystal in our DFT code, 2 runs (9 to 10 atoms): 10 to 27 s each on 16 vCPUs (AMD EPYC, Intel Xeon).", "r²SCAN+rVV10 relaxation of a slab in our DFT code, 3 runs (72 to 192 atoms): 77 to 473 s each on 16 vCPUs (Intel Xeon).", "r²SCAN+rVV10 single point of a slab in our DFT code, 3 runs (72 to 192 atoms): 92 to 231 s each on 16 vCPUs (Intel Xeon)."]}